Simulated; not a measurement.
{"material": "amorphous Al₅₈Si₄₂ oxynitride with 24% N", "family": "silicate, aluminate and oxynitride glasses", "design": {"Al": 58, "Mg": 0, "Sr": 0, "La": 0, "Y": 0, "Sc": 0, "Ta": 0, "Ti": 0, "nitrogen": 24}, "nominal_atomic_percent": {"Al": 22.95, "Si": 16.62, "O": 45.92, "N": 14.5}, "method": "One small cell of this glass, which a learned potential quenched from the melt. r²SCAN in the DFT code relaxed the atoms without spin, in a cell whose volume the potential had set, and HSE06 was run on the result. A gap lies between a cell's highest filled and lowest empty levels at Γ, so tail and defect states count. The formation energy is from the elements' crystals and O₂ and N₂ molecules, with no correction. The quench is many orders of magnitude faster than any real melt's, and the glass has no hydrogen or pores, so a deposited film may be denser or lighter. This composition may crystallise, unmix or lose nitrogen when it is really melted.", "check_against_measurements": "None of these values has been checked against measurements.", "atoms_in_the_cell": {"Al": 19, "N": 11, "O": 38, "Si": 13}, "shows_crystalline_order": false, "formation_energy_ev_per_atom": -2.536, "r2scan_gap_ev": 3.443, "hse06_gap_ev": 4.383, "relaxation": {"converged": true, "steps": 10, "energy_change_ev": -0.175, "largest_force_left_ev_per_angstrom": 0.059}, "structure_from_the_learned_potential": {"cubic_cell_side_angstrom": 9.917, "positions_angstrom": {"Al": [[5.782, 1.254, 6.683], [9.117, 0.89, 2.919], [4.251, 5.627, 9.085], [2.981, 1.765, 1.38], [7.096, 8.353, 2.309], [3.705, 0.488, 9.02], [0.516, 2.84, 4.883], [0.632, 5.973, 4.538], [0.392, 0.363, 0.11], [5.357, 6.586, 7.024], [5.957, 8.902, 9.238], [4.87, 3.772, 6.098], [7.641, 6.734, 8.396], [0.895, 8.418, 2.373], [8.641, 2.945, 0.538], [8.846, 8.223, 4.671], [0.771, 5.554, 9.374], [4.981, 8.835, 4.66], [4.006, 8.85, 1.875]], "N": [[8.542, 4.266, 1.792], [2.588, 5.896, 9.754], [1.952, 1.712, 5.059], [6.488, 2.986, 6.266], [4.051, 5.253, 7.19], [2.823, 0.053, 7.392], [8.685, 2.306, 4.101], [8.914, 6.089, 9.495], [3.021, 9.005, 4.746], [9.482, 3.114, 6.445], [6.98, 5.887, 6.91]], "O": [[1.827, 2.507, 7.691], [7.193, 7.48, 4.734], [7.993, 6.862, 2.152], [5.618, 0.369, 5.203], [0.0, 3.585, 9.295], [5.283, 4.43, 9.681], [4.324, 1.965, 0.218], [2.114, 5.509, 5.24], [4.25, 9.077, 0.178], [2.092, 0.918, 0.134], [5.342, 8.405, 2.951], [2.258, 7.349, 7.066], [9.256, 6.377, 5.633], [5.562, 7.055, 8.794], [6.993, 2.498, 0.215], [9.574, 0.437, 8.471], [3.405, 5.478, 2.467], [5.412, 0.357, 8.215], [0.712, 5.948, 1.521], [7.555, 4.835, 4.335], [3.321, 0.478, 2.6], [6.846, 9.015, 0.769], [7.747, 0.953, 6.725], [0.22, 8.763, 0.877], [9.39, 9.069, 6.085], [0.887, 0.153, 3.214], [4.31, 4.058, 4.489], [8.247, 9.344, 3.311], [5.235, 3.411, 2.135], [2.662, 3.053, 2.46], [2.553, 7.786, 2.013], [9.408, 1.5, 1.268], [0.231, 4.359, 3.922], [7.609, 8.535, 8.077], [1.204, 5.006, 7.655], [4.128, 2.249, 6.702], [0.339, 7.503, 3.734], [4.633, 7.93, 6.208]], "Si": [[8.654, 9.644, 7.382], [0.524, 3.424, 7.756], [2.339, 0.42, 4.018], [2.393, 6.209, 1.451], [8.848, 5.869, 1.255], [8.568, 3.954, 3.427], [2.461, 5.753, 6.771], [3.044, 8.626, 6.407], [2.64, 1.566, 6.639], [7.993, 2.443, 5.928], [7.663, 6.05, 5.426], [3.92, 3.992, 2.956], [5.544, 3.073, 0.546]]}}, "structure_relaxed_by_dft": {"cubic_cell_side_angstrom": 9.917, "positions_angstrom": {"Al": [[5.803, 1.254, 6.681], [9.098, 0.872, 2.946], [4.32, 5.656, 9.106], [2.937, 1.775, 1.388], [7.103, 8.268, 2.37], [3.716, 0.495, 9.037], [0.537, 2.895, 4.87], [0.627, 5.944, 4.57], [0.381, 0.31, 0.101], [5.33, 6.632, 7.013], [6.0, 8.931, 9.275], [4.893, 3.781, 6.124], [7.616, 6.745, 8.343], [0.892, 8.409, 2.365], [8.566, 2.828, 0.517], [8.871, 8.182, 4.668], [0.868, 6.029, 9.351], [4.939, 8.88, 4.671], [4.014, 8.88, 1.901]], "N": [[8.534, 4.209, 1.724], [2.698, 6.125, 9.756], [1.94, 1.726, 5.068], [6.495, 2.976, 6.286], [4.05, 5.278, 7.22], [2.81, 0.093, 7.407], [8.707, 2.309, 4.098], [8.943, 6.139, 9.442], [2.989, 9.029, 4.766], [9.491, 3.208, 6.405], [6.933, 5.914, 6.846]], "O": [[1.844, 2.627, 7.651], [7.213, 7.442, 4.632], [8.049, 6.8, 2.134], [5.652, 0.37, 5.207], [9.713, 3.307, 9.208], [5.303, 4.433, 9.718], [4.266, 1.993, 0.214], [2.025, 5.344, 5.353], [4.276, 9.091, 0.201], [2.066, 0.901, 0.159], [5.326, 8.4, 2.983], [2.198, 7.347, 7.035], [9.229, 6.366, 5.621], [5.619, 7.057, 8.789], [6.913, 2.391, 0.257], [9.625, 0.362, 8.444], [3.433, 5.461, 2.467], [5.421, 0.359, 8.23], [0.761, 5.961, 1.424], [7.552, 4.804, 4.288], [3.328, 0.506, 2.625], [6.878, 8.924, 0.812], [7.803, 0.961, 6.698], [0.309, 8.67, 0.81], [9.426, 9.026, 6.07], [0.885, 0.147, 3.191], [4.306, 4.069, 4.515], [8.297, 9.289, 3.301], [5.217, 3.388, 2.161], [2.646, 3.063, 2.483], [2.575, 7.795, 2.076], [9.343, 1.391, 1.269], [0.219, 4.381, 3.849], [7.609, 8.548, 8.046], [1.177, 5.07, 7.804], [4.135, 2.254, 6.708], [0.392, 7.469, 3.738], [4.586, 7.985, 6.249]], "Si": [[8.673, 9.633, 7.349], [0.471, 3.46, 7.787], [2.312, 0.44, 4.018], [2.443, 6.238, 1.474], [8.858, 5.813, 1.195], [8.565, 3.932, 3.374], [2.442, 5.733, 6.835], [2.997, 8.657, 6.426], [2.634, 1.613, 6.651], [8.015, 2.468, 5.943], [7.649, 6.028, 5.368], [3.922, 3.969, 2.985], [5.508, 3.057, 0.578]]}}, "run_times": ["a learned potential's quench at 7 K/ps in LAMMPS, 4 melts to a run, 4 runs (399 to 402 atoms): 3,835 to 3,866 s each on 4 vCPUs (AMD EPYC).", "a learned potential's quench of 6 small cells in LAMMPS (81 atoms): 208 s on 4 vCPUs (Intel Xeon).", "r²SCAN relaxation, 6 runs (78 to 81 atoms): 27 to 40 s each on 16 vCPUs (AMD EPYC, Intel Xeon).", "r²SCAN single point, 6 runs (78 to 81 atoms): 5 to 10 s each on 16 vCPUs (AMD EPYC).", "HSE06 single point, 6 runs (78 to 81 atoms): 10 to 21 s each on 16 vCPUs (AMD EPYC, Intel Xeon)."]}